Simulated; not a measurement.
{"series": "Defects on a site of Ge in germanium, at the charge -1", "what_changes": "the guest", "about": "These values are gathered from the members' own records, and the series may have further members that aren't given here. A pair of members is compared in the methods that have both. The methods disagree on it if two put it in opposite orders, each by more than any stated margin, and it's otherwise too close to tell if one is within that margin. Signs are counted likewise. A percentage is null where the mean size is within the margin. Agreement between methods doesn't show that they're right.", "quantities": [{"quantity": "the relaxation volume with the Fermi level tied to the valence band's edge, in Å³", "methods_and_checks": ["Plane-wave PAW DFT, from supercells' stresses, with each method on its own lattice. Against measurements, and as a share of their mean size, HSE06 missed the volumes of 12 dopants in Si, Ge, GaAs and diamond by 20% on average, the pressure shifts of 16 levels in Si, Ge, GaAs and InP by 19%, and the traceless dipoles of 6 defects in Si and diamond by 26%, with every clear sign right. Most of those levels' shifts are largely the band's own. No other host was checked, and so no oxide or nitride."], "members": [{"member": "Ag on a site of Ge", "note": "This volume may depend on the supercell."}, {"member": "Al on a site of Ge", "note": "This volume may depend on the supercell."}, {"member": "Au on a site of Ge", "note": "This volume may depend on the supercell."}, {"member": "B on a site of Ge", "note": "This volume may depend on the supercell."}, {"member": "Cd on a site of Ge", "note": "This volume may depend on the supercell."}, {"member": "Co on a site of Ge", "note": "This volume may depend on the supercell."}, {"member": "Cr on a site of Ge", "note": "This volume may depend on the supercell."}, {"member": "Cu on a site of Ge", "note": "This volume may depend on the supercell."}, {"member": "Fe on a site of Ge", "note": "This volume may depend on the supercell."}, {"member": "Ga on a site of Ge", "note": "This volume may depend on the supercell."}, {"member": "Hg on a site of Ge", "note": "This volume may depend on the supercell."}, {"member": "In on a site of Ge", "note": "This volume may depend on the supercell."}, {"member": "Ir on a site of Ge", "note": "This volume may depend on the supercell."}, {"member": "Mg on a site of Ge", "note": "This volume may depend on the supercell."}, {"member": "Mn on a site of Ge", "note": "This volume may depend on the supercell."}, {"member": "Mo on a site of Ge", "note": "This volume may depend on the supercell."}, {"member": "N on a site of Ge", "note": "This volume may depend on the supercell."}, {"member": "Nb on a site of Ge", "note": "This volume may depend on the supercell."}, {"member": "Ni on a site of Ge", "note": "The search's lowest state in HSE06 had three unpaired electrons. A distorted one with a single unpaired electron was chosen by hand instead, as the likelier real state, so it needn't be HSE06's lowest. This volume may depend on the supercell."}, {"member": "O on a site of Ge", "note": "This volume may depend on the supercell."}, {"member": "Os on a site of Ge", "note": "This volume may depend on the supercell."}, {"member": "Pd on a site of Ge", "note": "This volume may depend on the supercell."}, {"member": "Pt on a site of Ge", "note": "This volume may depend on the supercell.", "DD-r²SCAN": 0.0}, {"member": "Re on a site of Ge", "note": "This volume may depend on the supercell."}, {"member": "Rh on a site of Ge", "note": "This volume may depend on the supercell."}, {"member": "Ru on a site of Ge", "note": "This volume may depend on the supercell."}, {"member": "Ta on a site of Ge", "note": "This volume may depend on the supercell."}, {"member": "Tc on a site of Ge", "note": "This volume may depend on the supercell."}, {"member": "Ti on a site of Ge", "note": "This volume may depend on the supercell."}, {"member": "W on a site of Ge", "note": "This volume may depend on the supercell."}, {"member": "Y on a site of Ge", "note": "This volume may depend on the supercell."}, {"member": "a vacancy of Ge", "note": "This volume may depend on the supercell."}, {"member": "vanadium on a site of Ge", "note": "This volume depends on the supercell, as a larger one changed it by -0.6 Å³ in r²SCAN, or 2% of the host's volume per atom."}]}]}